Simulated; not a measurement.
{"material": "I4₁/amd Sn(100) on F-43m TbNiSb(110)", "family": "metals on semiconductors and insulators", "design": {"substrate": "TbNiSb", "film": "Sn", "fit": 1}, "method": "One abrupt interface between two stoichiometric slabs in vacuum, at 0 K, with the film strained to the substrate. Indices are on the axes of each space group's standard setting. Each crystal was relaxed beforehand in r²SCAN+rVV10 in VASP. The learned potential PET-MAD ranked its faces and endings, and with D3 chose the arrangement, and but for magnetic metals and some other magnets set the film's thinning and inner displacements and each slab's far face, which DFT holds as they are. r²SCAN+rVV10 in our DFT code (PAW, 480 eV, dipole correction) relaxed up to 6 Å on each side of the interface, and the same atoms of each slab alone, for up to three pairs of endings. The values are those of the pair with the highest work of separation less the cost of its two cuts, which is the potential's less what the bare slabs gain in DFT. Band edges are those of the unstrained bulk crystals in HSE06, plus any spin–orbit shift from r²SCAN in VASP, lined up by the atoms' potentials in each slab's middle, and followed to the interface along any field there.", "check_against_measurements": {"summary": "The barriers were compared with published measurements on 249 pairs, whatever face was measured and with a pair's two barriers related by its measured gap, and were 0.45 eV off for electrons and 0.53 for holes (root mean square), with the largest misses on wide gaps. Their differences between two substrates under one metal beat predicting none, though for electrons only narrowly without the gaps of over 5 eV, but those between two metals on one substrate didn't: they were 0.44 eV off against 0.38, though 70% of those measured at 0.2 eV or more had the right sign. The works were compared with those of 62 pairs, mostly from liquid drops on ceramics or glass and then raised by 28% (the median by which the solid metals' calculated surface energies exceed their liquids' measured surface tensions), and were 0.76 J/m² too high on average, most of all on nitrides, SiC and diamond, and their differences were worse than predicting none (1.04 against 0.54 J/m²). The dipole is unchecked. Where two metals' barriers were calculated to differ by 0.65 eV or more, the measured difference was typically a third of that, so a ranking of metals is the calculation's, and may not hold in real contacts. The 25 electron barriers that were calculated at 0.6 eV or less, with 1.5 eV or more for holes, were 0.5 eV too low on average. About a fifth of the library was added after this comparison: most of its magnets, ordered alloys and semimetals, every crystal of over 24 atoms, and those with Pr, Nd or a noble gas. Eleven electron barriers with those metals, seven of them Cr's, were then 0.77 eV off, or 0.43 without Cr on BN, which was 2.2 eV too low. Three more were stopped unfinished.", "properties": {"electron barrier": {"bar": "missed, with an error in a change of substrate of 0.63 eV, against a bar of 0.40 and 1.31 for predicting no change", "least_change_taken_as_resolved": "0.65 eV"}, "hole barrier": {"bar": "missed, with an error in a change of substrate of 0.80 eV, against a bar of 0.40 and 1.71 for predicting no change", "least_change_taken_as_resolved": "0.8 eV"}}, "failed": {"a barrier's change between two metals on one substrate": "an error of 0.44 eV, against a bar of 0.40 and 0.38 for predicting no change", "work of separation": "an error in a change of 1.04 J/m², against a bar of 0.45 and 0.54 for predicting no change"}}, "known_limit": "Against measurements of liquid metals on crystals with a gap, this method's works of separation did worse than predicting no change. They are those of ideal, clean faces, and can be many times the measured ones, above all on diamond, SiC and nitrides. Where our DFT code holds a lanthanide's 4f shell in the core, it uses pslibrary's PAW files with an added f projector. That projector was set by agreement with VASP, so a repeat in VASP isn't wholly independent.", "warnings": ["The 4f electrons of Tb are held in the core, as for a trivalent atom, by pslibrary's PAW files with an added f projector that was set by agreement with VASP.", "Nothing tests how far the two crystals would react in time, or whether this interface could be grown. Other faces, endings or oxygen contents can give very different values."], "caution": "Some of these results are doubtful; see the notes after them.", "substrate": {"formula": "TbNiSb", "space_group": "F-43m", "lattice_lengths_A": [6.316, 6.316, 6.316], "face": "(110)", "cells_in_the_ending": 1, "outer_planes_before_relaxing": "TbNiSb, TbNiSb at 2.2 Å", "on_the_relaxed_bare_face": "each element's outermost atom lies at a depth of 0.0 Å for Sb, 0.1 Å for Tb and 0.3 Å for Ni", "hse06_gap_eV": 0.45, "r2scan_rvv10_gap_without_spin_orbit_coupling_eV": 0.43, "spin_orbit_coupling_included": true, "bare_ionisation_energy_eV": 3.85, "bare_electron_affinity_eV": 3.4}, "film": {"formula": "Sn", "space_group": "I4_1/amd", "lattice_lengths_A": [5.836, 5.836, 3.185], "face": "(100)", "cells_in_the_ending": 1, "outer_planes_before_relaxing": "Sn₂, Sn₂ at 2.9 Å", "note": "The lattice lengths are the unstrained crystal's, and the bare levels the strained film's.", "bare_work_function_eV": 4.09}, "fit": "6 cells of Sn(100) on 4 of TbNiSb(110), with [001] along [001], in 112.8 Å² and 168 atoms; the film is strained by +2.0% and −0.9% in the plane and −0.7% along its normal", "values": {"electron_barrier_eV": 0.32, "hole_barrier_eV": 0.13, "work_of_separation_J_per_m2": 1.38, "shortest_distance_across_A": 2.59, "interface_dipole_eV": 0.37}, "standard_errors": {}, "definitions": {"electron_barrier_eV": "The substrate's conduction edge less the Fermi level.", "hole_barrier_eV": "The Fermi level less the substrate's valence edge.", "work_of_separation_J_per_m2": "The energy to part the interface into two relaxed slabs, with the film still strained.", "shortest_distance_across_A": "The shortest distance between an atom of the substrate and one of the film.", "interface_dipole_eV": "How far joining raises the film's levels against the substrate's, from where a common vacuum level puts them."}, "search": ["the learned potential PET-MAD, with D3's dispersion, relaxed 32 placings, and has a work of separation of 1.44 J/m² for this one", "TbNiSb ends, before relaxing and in one cell of its face, in TbNiSb, TbNiSb at 2.2 Å", "Sn ends, before relaxing and in one cell of its face, in Sn₂, Sn₂ at 2.9 Å", "the potential has no spin, and was given Y in place of Tb"], "other_endings": [], "bonding": "shortest distance across 2.59 Å (Sn–Ni, the film's atom first); contacts within 1.17 times their covalent radii and 0.7 Å of both atoms' shortest: Sn–Ni 3.5 per nm² at 2.59–2.64 Å, Sn–Sb 1.8 per nm² at 2.99–3.03 Å, Sn–Tb 10.6 per nm² at 3.12–3.62 Å", "structure": {"cell_A": [[0.0, 6.316, 0.0], [-17.864, 0.0, 0.0], [0.0, 0.0, 44.8]], "symbols": "Tb Ni Sb Tb Ni Sb Tb Ni Sb Tb Ni Sb Tb Ni Sb Tb Ni Sb Tb Ni Sb Tb Ni Sb Tb Ni Sb Tb Ni Sb Tb Ni Sb Tb Ni Sb Tb Ni Sb Tb Ni Sb Tb Ni Sb Tb Ni Sb Tb Ni Sb Tb Ni Sb Tb Ni Sb Tb Ni Sb Tb Ni Sb Tb Ni Sb Tb Ni Sb Tb Ni Sb Tb Ni Sb Tb Ni Sb Tb Ni Sb Tb Ni Sb Tb Ni Sb Tb Ni Sb Tb Ni Sb Tb Ni Sb Tb Ni Sb Tb Ni Sb Tb Ni Sb Tb Ni Sb Tb Ni Sb Tb Ni Sb Tb Ni Sb Tb Ni Sb Sn Sn Sn Sn Sn Sn Sn Sn Sn Sn Sn Sn Sn Sn Sn Sn Sn Sn Sn Sn Sn Sn Sn Sn Sn Sn Sn Sn Sn Sn Sn Sn Sn Sn Sn Sn Sn Sn Sn Sn Sn Sn Sn Sn Sn Sn Sn Sn", "substrate_atoms": 120, "positions_from_the_learned_potential_A": [[-11.17, 3.2, 6.81], [-13.4, 1.51, 7.0], [-11.16, 0.06, 6.75], [-13.4, 6.31, 9.06], [-11.17, 4.71, 9.05], [-13.4, 3.17, 9.04], [-11.16, 3.16, 11.28], [-13.4, 1.58, 11.28], [-11.16, 0.0, 11.28], [-13.4, 0.0, 13.52], [-11.16, 4.74, 13.52], [-13.4, 3.16, 13.52], [-11.16, 3.16, 15.75], [-13.4, 1.58, 15.75], [-11.16, 0.0, 15.75], [-13.4, 0.0, 17.98], [-11.16, 4.74, 17.98], [-13.4, 3.16, 17.98], [-11.16, 3.16, 20.22], [-13.4, 1.58, 20.22], [-11.16, 0.0, 20.22], [-13.4, 6.3, 22.45], [-11.16, 4.75, 22.42], [-13.4, 3.15, 22.42], [-11.15, 3.16, 24.61], [-13.39, 1.57, 24.64], [-11.16, 0.02, 24.72], [-13.4, 0.16, 27.04], [-11.18, 4.74, 26.8], [-13.39, 3.27, 26.73], [-6.7, 3.2, 6.81], [-8.94, 1.51, 7.0], [-6.7, 0.06, 6.75], [-8.93, 6.31, 9.06], [-6.7, 4.71, 9.05], [-8.93, 3.17, 9.04], [-6.7, 3.16, 11.28], [-8.93, 1.58, 11.28], [-6.7, 0.0, 11.28], [-8.93, 0.0, 13.52], [-6.7, 4.74, 13.52], [-8.93, 3.16, 13.52], [-6.7, 3.16, 15.75], [-8.93, 1.58, 15.75], [-6.7, 0.0, 15.75], [-8.93, 0.0, 17.98], [-6.7, 4.74, 17.98], [-8.93, 3.16, 17.98], [-6.7, 3.16, 20.22], [-8.93, 1.58, 20.22], [-6.7, 0.0, 20.22], [-8.93, 0.0, 22.46], [-6.7, 4.75, 22.42], [-8.93, 3.16, 22.42], [-6.71, 3.16, 24.61], [-8.93, 1.56, 24.71], [-6.7, 0.02, 24.72], [-8.94, 0.1, 27.04], [-6.69, 4.75, 26.8], [-8.93, 3.3, 26.82], [-2.24, 3.2, 6.81], [-4.47, 1.51, 7.0], [-2.23, 0.06, 6.75], [-4.47, 6.31, 9.06], [-2.23, 4.71, 9.05], [-4.47, 3.17, 9.04], [-2.23, 3.16, 11.28], [-4.47, 1.58, 11.28], [-2.23, 0.0, 11.28], [-4.47, 0.0, 13.52], [-2.23, 4.74, 13.52], [-4.47, 3.16, 13.52], [-2.23, 3.16, 15.75], [-4.47, 1.58, 15.75], [-2.23, 0.0, 15.75], [-4.47, 0.0, 17.98], [-2.23, 4.74, 17.98], [-4.47, 3.16, 17.98], [-2.23, 3.16, 20.22], [-4.47, 1.58, 20.22], [-2.23, 0.0, 20.22], [-4.46, 6.3, 22.45], [-2.23, 4.74, 22.42], [-4.47, 3.14, 22.42], [-2.23, 3.14, 24.61], [-4.47, 1.57, 24.64], [-2.23, 6.31, 24.72], [-4.45, 0.16, 27.04], [-2.25, 4.71, 26.8], [-4.48, 3.27, 26.73], [-15.63, 3.2, 6.81], [-0.0, 1.51, 7.0], [-15.63, 0.06, 6.75], [-17.86, 6.31, 9.06], [-15.63, 4.71, 9.05], [-0.0, 3.17, 9.04], [-15.63, 3.16, 11.28], [0.0, 1.58, 11.28], [-15.63, 0.0, 11.28], [0.0, 0.0, 13.52], [-15.63, 4.74, 13.52], [0.0, 3.16, 13.52], [-15.63, 3.16, 15.75], [0.0, 1.58, 15.75], [-15.63, 0.0, 15.75], [0.0, 0.0, 17.98], [-15.63, 4.74, 17.98], [0.0, 3.16, 17.98], [-15.63, 3.16, 20.22], [0.0, 1.58, 20.22], [-15.63, 0.0, 20.22], [-17.86, 6.31, 22.46], [-15.63, 4.75, 22.42], [-0.0, 3.15, 22.43], [-15.63, 3.14, 24.61], [-17.86, 1.55, 24.71], [-15.63, 0.0, 24.72], [-0.0, 0.08, 27.05], [-15.62, 4.71, 26.79], [-17.86, 3.29, 26.81], [-5.95, 3.52, 38.05], [-8.92, 0.38, 38.05], [-8.91, 1.81, 35.32], [-5.94, 2.1, 35.32], [-5.91, 3.42, 32.45], [-8.91, 0.44, 32.61], [-8.9, 2.11, 29.6], [-5.91, 2.03, 29.54], [-17.86, 3.52, 38.05], [-2.97, 0.38, 38.05], [-2.96, 1.81, 35.32], [-17.85, 2.1, 35.32], [-17.84, 3.42, 32.48], [-2.96, 0.52, 32.39], [-2.92, 1.82, 29.65], [-17.84, 2.17, 29.59], [-11.9, 3.52, 38.05], [-14.88, 0.38, 38.05], [-14.87, 1.81, 35.32], [-11.89, 2.1, 35.32], [-11.9, 3.42, 32.45], [-14.86, 0.51, 32.38], [-14.89, 1.83, 29.64], [-11.89, 2.0, 29.56], [-5.95, 0.36, 38.05], [-8.92, 3.53, 38.05], [-8.91, 4.97, 35.32], [-5.94, 5.26, 35.32], [-5.94, 0.22, 32.19], [-8.91, 3.49, 32.51], [-8.92, 5.26, 30.09], [-6.12, 5.09, 29.34], [-17.86, 0.36, 38.05], [-2.97, 3.53, 38.05], [-2.96, 4.97, 35.32], [-17.85, 5.26, 35.32], [-17.84, 0.39, 32.64], [-2.96, 3.74, 32.3], [-2.77, 4.96, 29.32], [-17.85, 5.35, 30.1], [-11.9, 0.36, 38.05], [-14.88, 3.53, 38.05], [-14.87, 4.97, 35.32], [-11.89, 5.26, 35.32], [-11.88, 0.22, 32.19], [-14.86, 3.74, 32.31], [-15.07, 4.97, 29.32], [-11.72, 5.07, 29.34]], "relaxed_positions_A": [[-11.17, 3.2, 6.81], [-13.4, 1.51, 7.0], [-11.16, 0.06, 6.75], [-13.4, 6.31, 9.06], [-11.17, 4.71, 9.05], [-13.4, 3.17, 9.04], [-11.16, 3.16, 11.28], [-13.4, 1.58, 11.28], [-11.16, 0.0, 11.28], [-13.4, 0.0, 13.52], [-11.16, 4.74, 13.52], [-13.4, 3.16, 13.52], [-11.16, 3.16, 15.75], [-13.4, 1.58, 15.75], [-11.16, 0.0, 15.75], [-13.4, 0.0, 17.98], [-11.16, 4.74, 17.98], [-13.4, 3.16, 17.98], [-11.16, 3.16, 20.22], [-13.4, 1.58, 20.22], [-11.16, 0.0, 20.22], [-13.4, 6.31, 22.45], [-11.16, 4.75, 22.42], [-13.4, 3.16, 22.42], [-11.15, 3.17, 24.62], [-13.4, 1.57, 24.64], [-11.17, 0.03, 24.72], [-13.43, 0.16, 27.0], [-11.18, 4.78, 26.8], [-13.38, 3.27, 26.74], [-6.7, 3.2, 6.81], [-8.94, 1.51, 7.0], [-6.7, 0.06, 6.75], [-8.93, 6.31, 9.06], [-6.7, 4.71, 9.05], [-8.93, 3.17, 9.04], [-6.7, 3.16, 11.28], [-8.93, 1.58, 11.28], [-6.7, 0.0, 11.28], [-8.93, 0.0, 13.52], [-6.7, 4.74, 13.52], [-8.93, 3.16, 13.52], [-6.7, 3.16, 15.75], [-8.93, 1.58, 15.75], [-6.7, 0.0, 15.75], [-8.93, 0.0, 17.98], [-6.7, 4.74, 17.98], [-8.93, 3.16, 17.98], [-6.7, 3.16, 20.22], [-8.93, 1.58, 20.22], [-6.7, 0.0, 20.22], [-8.93, 0.01, 22.47], [-6.7, 4.75, 22.42], [-8.93, 3.17, 22.42], [-6.71, 3.17, 24.62], [-8.93, 1.57, 24.72], [-6.7, 0.04, 24.72], [-8.93, 0.08, 27.04], [-6.68, 4.78, 26.8], [-8.93, 3.3, 26.81], [-2.24, 3.2, 6.81], [-4.47, 1.51, 7.0], [-2.23, 0.06, 6.75], [-4.47, 6.31, 9.06], [-2.23, 4.71, 9.05], [-4.47, 3.17, 9.04], [-2.23, 3.16, 11.28], [-4.47, 1.58, 11.28], [-2.23, 0.0, 11.28], [-4.47, 0.0, 13.52], [-2.23, 4.74, 13.52], [-4.47, 3.16, 13.52], [-2.23, 3.16, 15.75], [-4.47, 1.58, 15.75], [-2.23, 0.0, 15.75], [-4.47, 0.0, 17.98], [-2.23, 4.74, 17.98], [-4.47, 3.16, 17.98], [-2.23, 3.16, 20.22], [-4.47, 1.58, 20.22], [-2.23, 0.0, 20.22], [-4.47, 6.31, 22.45], [-2.23, 4.74, 22.43], [-4.47, 3.16, 22.42], [-2.23, 3.13, 24.63], [-4.47, 1.57, 24.64], [-2.23, 6.31, 24.71], [-4.43, 0.16, 27.0], [-2.25, 4.71, 26.81], [-4.49, 3.27, 26.74], [-15.63, 3.2, 6.81], [-0.0, 1.51, 7.0], [-15.63, 0.06, 6.75], [-17.86, 6.31, 9.06], [-15.63, 4.71, 9.05], [-0.0, 3.17, 9.04], [-15.63, 3.16, 11.28], [0.0, 1.58, 11.28], [-15.63, 0.0, 11.28], [0.0, 0.0, 13.52], [-15.63, 4.74, 13.52], [0.0, 3.16, 13.52], [-15.63, 3.16, 15.75], [0.0, 1.58, 15.75], [-15.63, 0.0, 15.75], [0.0, 0.0, 17.98], [-15.63, 4.74, 17.98], [0.0, 3.16, 17.98], [-15.63, 3.16, 20.22], [0.0, 1.58, 20.22], [-15.63, 0.0, 20.22], [-17.86, 6.31, 22.46], [-15.63, 4.74, 22.43], [-0.0, 3.15, 22.43], [-15.64, 3.13, 24.63], [-17.86, 1.53, 24.72], [-15.64, -0.0, 24.72], [-0.0, 0.02, 27.05], [-15.61, 4.71, 26.81], [-17.86, 3.24, 26.81], [-5.94, 3.46, 38.17], [-8.92, 0.32, 38.17], [-8.91, 1.76, 35.45], [-5.93, 2.04, 35.44], [-5.9, 3.26, 32.59], [-8.91, 0.36, 32.72], [-8.91, 2.14, 29.61], [-5.88, 2.15, 29.61], [-17.85, 3.46, 38.17], [-2.96, 0.32, 38.17], [-2.95, 1.76, 35.45], [-17.84, 2.04, 35.44], [-17.85, 3.34, 32.6], [-2.98, 0.65, 32.51], [-2.93, 1.77, 29.72], [-17.84, 2.15, 29.6], [-11.89, 3.46, 38.17], [-14.87, 0.32, 38.17], [-14.86, 1.76, 35.45], [-11.88, 2.04, 35.44], [-11.92, 3.27, 32.6], [-14.85, 0.65, 32.5], [-14.88, 1.79, 29.7], [-11.93, 2.14, 29.64], [-5.94, 0.3, 38.17], [-8.92, 3.48, 38.17], [-8.91, 4.91, 35.45], [-5.93, 5.2, 35.44], [-5.94, 0.07, 32.21], [-8.91, 3.4, 32.63], [-8.92, 5.27, 30.12], [-6.1, 5.26, 29.33], [-17.85, 0.3, 38.17], [-2.96, 3.48, 38.17], [-2.95, 4.91, 35.45], [-17.84, 5.2, 35.44], [-17.85, 0.32, 32.73], [-2.94, 3.88, 32.34], [-2.79, 4.94, 29.32], [-17.85, 5.37, 30.13], [-11.89, 0.3, 38.17], [-14.87, 3.48, 38.17], [-14.86, 4.91, 35.45], [-11.88, 5.2, 35.44], [-11.88, 0.08, 32.21], [-14.89, 3.87, 32.35], [-15.04, 4.95, 29.33], [-11.74, 5.24, 29.32]], "largest_force_eV_per_A": 0.029}, "notes_on_the_results": {"warnings": ["In the joined cell, through much of the slab of Sn, some distances between neighbours have changed by about 0.3 Å beyond any strain, so it may no longer have the structure that is named."]}, "run_times": ["structure search with the learned potential PET-MAD and D3 (168 atoms): 182 s on 16 vCPUs (AMD EPYC).", "r²SCAN+rVV10 potentials and edges of a bulk crystal in our DFT code (3 atoms): 6 s on 16 vCPUs (AMD EPYC).", "HSE06 band edges of a bulk crystal in our DFT code (3 atoms): 18 s on 16 vCPUs (AMD EPYC).", "r²SCAN+rVV10 relaxation of a slab in our DFT code, 3 runs (48 to 168 atoms): 77 to 1,464 s each on 16 vCPUs (AMD EPYC, Intel Xeon).", "r²SCAN+rVV10 single point of a slab in our DFT code (168 atoms): 287 s on 60 vCPUs (Intel Xeon).", "r²SCAN+rVV10 single point of a slab in our DFT code, 2 runs (48 to 120 atoms): 41 to 345 s each on 16 vCPUs (AMD EPYC, Intel Xeon)."]}